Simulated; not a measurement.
{"formula": "Sr3Ca2Si2N6", "space_group": "C2/c", "property": "orbital make-up of the electronic states", "method": {"name": "r²SCAN, with Löwdin's projections of the states", "program": "our DFT code", "known_error": "In our tests on 61 crystals, our DFT code and VASP agreed within 0.05 eV on a centre and 1 point on a share nine times in ten, but another choice of orbitals often changes a share by 10 to 60% of itself, and typically moves a centre by 0.1 eV, or by 0.3 for an early metal's d and 0.7 for a metal's p."}, "notes": ["Our DFT code projects the states on free atoms' orbitals, made orthogonal by Löwdin's method, and our own script averages over energy, so counts and shares are approximate.", "A shell's centre is the mean energy of the middle 80% of its filled states, over all its element's atoms, and its marks are the means around their 10% and 90% points. Its count includes its share of the bonds, so a formally empty shell has one too.", "What a shell has below the lowest energy that is counted, as in the 2s bands of N, O and F, is left out, so its count can be short.", "Energies are from the valence-band top, and states are counted down to −12 eV. A shell may have gaps between its marks, so its centre is a mean and needn't be a level. Weight in a distant band can pull a mark far out, and the centre too.", "The shares of the highest filled and the lowest empty state are means over any states that are degenerate with them. Those within 0.3 eV can differ, since a flatter band nearby can outweigh that state.", "The empty d shells of Sr and Ca are projected on for the shares, and not for the counts.", "The d shells of Sr and Ca are wide enough to take in part of the neighbours' states, so their weight in the filled states can be too high.", "The remaining notes are on the crystal's structure and ground state.", "The gap in r²SCAN is typically 20 to 30% too narrow, by our tests."], "caution": "Some of these results are doubtful; see the notes after them.", "structure": {"cell": {"a": 9.923, "b": 6.396, "c": 13.016, "beta": 101.28}, "sites": [["Sr", "4e", 0, 0.1101, 0.25], ["Sr", "8f", 0.0607, 0.2371, 0.9959], ["Ca", "8f", 0.1535, 0.4229, 0.7166], ["Si", "8f", 0.2219, 0.3626, 0.4228], ["N", "8f", 0.0602, 0.4558, 0.371], ["N", "8f", 0.1579, 0.0662, 0.6516], ["N", "8f", 0.2196, 0.0802, 0.4404]], "relaxed_in": "r²SCAN", "starting_structure": "a guess, made by putting other elements into another crystal's structure, and relaxing or resizing it with learned potentials"}, "values": {"filled_shells": {"Si 3p": {"electrons_per_atom": 1.1, "centre_eV": -3.74, "lower_mark_eV": -4.6, "upper_mark_eV": -2.3}, "N 2p": {"electrons_per_atom": 4.7, "centre_eV": -2.05, "lower_mark_eV": -4.7, "upper_mark_eV": -0.6}}, "shares_within_0.3_eV_of_the_valence_band_top_percent": {"N 2p": 87, "Sr 4d": 6, "Ca 3d": 4, "the rest": 3}, "shares_within_0.3_eV_of_the_conduction_band_bottom_percent": {"Ca 3d": 21, "Sr 4d": 16, "N 2p": 7, "the rest": 56}, "shares_of_the_highest_filled_state_percent": {"N 2p": 91, "Ca 3d": 5, "Sr 4d": 2, "the rest": 3}, "shares_of_the_lowest_empty_state_percent": {"Ca 3d": 19, "Sr 4d": 13, "N 2p": 3, "the rest": 65}}, "ground_state": {"method": "r²SCAN", "program": "our DFT code", "energy_above_hull_meV_per_atom": 0, "magnetic_order": "none"}, "notes_on_the_results": {"notes": ["The rest of the states lies in shells that aren't named, such as most elements' outer s, or in no orbital, as between the atoms. At the conduction-band bottom it is so large that the named shells are a poor description. Most metals' empty p shells aren't projected on, so their neighbours' counts and shares take in part of that weight."]}, "run_times": {"this_property": ["Our DFT code, r²SCAN single point with density of states, 2 runs (26 atoms, 75 k-points, 605-point k-mesh for the density of states): 83 to 86 s each on 16 vCPUs (AMD EPYC).", "Of these, the runs added for the analysis of the shells (methods run: r²SCAN) used 22 vCPU-minutes.", "Of these, the runs added for the analysis of the band edges (methods run: r²SCAN) used 23 vCPU-minutes.", "A calculation may also rest on runs that weren't added for it."]}}